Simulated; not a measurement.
{"material": "Pnma MoGe₂(100) on P6₃/mmc InGaO₃(0001)", "family": "metals on semiconductors and insulators", "design": {"substrate": "InGaO3", "film": "MoGe2", "fit": 1}, "method": "One abrupt interface between two stoichiometric slabs in vacuum, at 0 K, with the film strained to the substrate. Indices are on the axes of each space group's standard setting. Each crystal was relaxed beforehand in r²SCAN+rVV10 in VASP. The learned potential PET-MAD ranked its faces and endings, and with D3 chose the arrangement, and but for magnetic metals and some other magnets set the film's thinning and inner displacements and each slab's far face, which DFT holds as they are. r²SCAN+rVV10 in our DFT code (PAW, 480 eV, dipole correction) relaxed up to 6 Å on each side of the interface, and the same atoms of each slab alone, for up to three pairs of endings. The values are those of the pair with the highest work of separation less the cost of its two cuts, which is the potential's less what the bare slabs gain in DFT. Band edges are those of the unstrained bulk crystals in HSE06, plus any spin–orbit shift from r²SCAN in VASP, lined up by the atoms' potentials in each slab's middle, and followed to the interface along any field there.", "check_against_measurements": {"summary": "The barriers were compared with published measurements on 249 pairs, whatever face was measured and with a pair's two barriers related by its measured gap, and were 0.45 eV off for electrons and 0.53 for holes (root mean square), with the largest misses on wide gaps. Their differences between two substrates under one metal beat predicting none, though for electrons only narrowly without the gaps of over 5 eV, but those between two metals on one substrate didn't: they were 0.44 eV off against 0.38, though 70% of those measured at 0.2 eV or more had the right sign. The works were compared with those of 62 pairs, mostly from liquid drops on ceramics or glass and then raised by 28% (the median by which the solid metals' calculated surface energies exceed their liquids' measured surface tensions), and were 0.76 J/m² too high on average, most of all on nitrides, SiC and diamond, and their differences were worse than predicting none (1.04 against 0.54 J/m²). The dipole is unchecked. Where two metals' barriers were calculated to differ by 0.65 eV or more, the measured difference was typically a third of that, so a ranking of metals is the calculation's, and may not hold in real contacts. The 25 electron barriers that were calculated at 0.6 eV or less, with 1.5 eV or more for holes, were 0.5 eV too low on average. About a fifth of the library was added after this comparison: most of its magnets, ordered alloys and semimetals, every crystal of over 24 atoms, and those with Pr, Nd or a noble gas. Eleven electron barriers with those metals, seven of them Cr's, were then 0.77 eV off, or 0.43 without Cr on BN, which was 2.2 eV too low. Three more were stopped unfinished.", "properties": {"electron barrier": {"bar": "missed, with an error in a change of substrate of 0.63 eV, against a bar of 0.40 and 1.31 for predicting no change", "least_change_taken_as_resolved": "0.65 eV"}, "hole barrier": {"bar": "missed, with an error in a change of substrate of 0.80 eV, against a bar of 0.40 and 1.71 for predicting no change", "least_change_taken_as_resolved": "0.8 eV"}}, "failed": {"a barrier's change between two metals on one substrate": "an error of 0.44 eV, against a bar of 0.40 and 0.38 for predicting no change", "work of separation": "an error in a change of 1.04 J/m², against a bar of 0.45 and 0.54 for predicting no change"}}, "known_limit": "Against measurements of liquid metals on crystals with a gap, this method's works of separation did worse than predicting no change. They are those of ideal, clean faces, and can be many times the measured ones, above all on diamond, SiC and nitrides.", "warnings": ["Nothing tests how far the two crystals would react in time, or whether this interface could be grown. Other faces, endings or oxygen contents can give very different values."], "caution": "Some of these results are doubtful; see the notes after them.", "substrate": {"formula": "InGaO3", "space_group": "P6_3/mmc", "lattice_lengths_A": [3.322, 3.322, 12.027], "face": "(0001)", "cells_in_the_ending": 2, "outer_planes_before_relaxing": "GaO, O₂ at 2.0 Å", "on_the_relaxed_bare_face": "each element's outermost atom lies at a depth of 0.0 Å for O, 0.7 Å for Ga and 3.5 Å for In", "hse06_gap_eV": 3.3, "r2scan_rvv10_gap_without_spin_orbit_coupling_eV": 2.19, "spin_orbit_coupling_included": true, "bare_ionisation_energy_eV": 8.01, "bare_electron_affinity_eV": 4.71}, "film": {"formula": "MoGe2", "space_group": "Pnma", "lattice_lengths_A": [6.334, 3.451, 8.56], "face": "(100)", "cells_in_the_ending": 1, "outer_planes_before_relaxing": "Ge, Ge at 0.5 Å, Mo₂ at 1.2 Å, Ge at 1.9 Å", "on_the_relaxed_bare_face": "each element's outermost atom lies at a depth of 0.0 Å for Ge and 1.1 Å for Mo", "note": "The lattice lengths are the unstrained crystal's, and the bare levels the strained film's.", "bare_work_function_eV": 4.91}, "fit": "2 cells of MoGe₂(100) on 6 of InGaO₃(0001), with [010] along [2-1-10], in 57.3 Å² and 138 atoms; the film is strained by +0.8% and −3.8% in the plane and +1.7% along its normal", "values": {"electron_barrier_eV": -0.55, "hole_barrier_eV": 3.84, "work_of_separation_J_per_m2": 1.66, "shortest_distance_across_A": 1.91, "interface_dipole_eV": 0.74}, "standard_errors": {"electron_barrier_eV": 0.55, "hole_barrier_eV": 0.55, "interface_dipole_eV": 0.55}, "definitions": {"electron_barrier_eV": "The substrate's conduction edge less the Fermi level.", "hole_barrier_eV": "The Fermi level less the substrate's valence edge.", "work_of_separation_J_per_m2": "The energy to part the interface into two relaxed slabs, with the film still strained.", "shortest_distance_across_A": "The shortest distance between an atom of the substrate and one of the film.", "interface_dipole_eV": "How far joining raises the film's levels against the substrate's, from where a common vacuum level puts them.", "standard_errors": "Rough allowances for tied endings, a field in a slab, charge in r²SCAN's bands or a semimetal's gap on the k-mesh. They aren't statistical, and leave out the method's own error."}, "search": ["the learned potential PET-MAD, with D3's dispersion, relaxed 32 placings, and has a work of separation of 1.58 J/m² for this one", "InGaO₃(0001) is made neutral by a partly filled outer plane, and ends, before relaxing and in 2 cells of its face, in GaO, O₂ at 2.0 Å", "MoGe₂ ends, before relaxing and in one cell of its face, in Ge, Ge at 0.5 Å, Mo₂ at 1.2 Å, Ge at 1.9 Å"], "other_endings": [], "bonding": "shortest distance across 1.91 Å (Ge–O, the film's atom first); contacts within 1.17 times their covalent radii and 0.7 Å of both atoms' shortest: Ge–O 5.2 per nm² at 1.91–2.02 Å, Mo–O 7.0 per nm² at 2.19–2.33 Å, Ge–Ga 3.5 per nm² at 2.38–2.51 Å, Mo–Ga 3.5 per nm² at 2.63–2.64 Å", "structure": {"cell_A": [[-1.661, 2.877, 0.0], [-14.947, -8.63, 0.0], [0.0, 0.0, 44.8]], "symbols": "Ga O O O In In O O Ga O Ga O O O In In O O Ga O Ga O O O In In O O O Ga Ga O O O In In O O Ga O Ga O O O In In O O Ga O Ga O O O In In O O O Ga Ga O O O In In O O Ga O Ga O O O In In O O Ga O Ga O O O In In O O O Ga Ge Ge Mo Mo Ge Ge Ge Ge Mo Mo Ge Ge Ge Ge Mo Mo Ge Ge Ge Ge Mo Mo Ge Ge Ge Ge Mo Mo Ge Ge Ge Ge Mo Mo Ge Ge Ge Ge Mo Mo Ge Ge Ge Ge Mo Mo Ge Ge", "substrate_atoms": 90, "positions_from_the_learned_potential_A": [[-4.61, 1.17, 7.41], [-3.72, -0.23, 6.71], [-1.7, 0.94, 9.27], [-3.28, -1.89, 9.19], [-0.04, -0.02, 10.23], [-3.29, 0.02, 10.39], [-1.67, -0.96, 11.39], [-4.97, -0.95, 11.32], [-3.32, 1.92, 13.31], [0.0, 0.0, 13.31], [-4.98, -0.96, 13.31], [-3.32, -0.0, 13.31], [-3.32, 1.92, 15.27], [-4.98, -0.96, 15.27], [0.0, 0.0, 16.32], [-3.32, -0.0, 16.32], [-1.66, 0.96, 17.37], [-3.32, -1.92, 17.37], [-1.66, 0.96, 19.32], [0.0, 0.0, 19.32], [-3.32, -1.92, 19.32], [-3.32, -0.0, 19.32], [-1.74, 0.9, 21.24], [-4.87, 1.0, 21.34], [-1.66, 2.83, 22.04], [-3.33, 0.01, 22.5], [-1.57, -0.77, 23.47], [-5.06, -1.11, 23.33], [-2.28, 0.61, 25.98], [-5.59, -2.43, 24.69], [-9.59, -1.71, 7.41], [-8.7, -3.11, 6.71], [-6.69, -1.94, 9.27], [-8.26, -4.77, 9.19], [-5.02, -2.9, 10.23], [-8.27, -2.86, 10.39], [-6.65, -3.84, 11.39], [-9.95, -3.83, 11.32], [-8.3, -0.96, 13.31], [-4.98, -2.88, 13.31], [-9.96, -3.84, 13.31], [-8.3, -2.88, 13.31], [-8.3, -0.96, 15.27], [-9.96, -3.84, 15.27], [-4.98, -2.88, 16.32], [-8.3, -2.88, 16.32], [-6.64, -1.92, 17.37], [-8.3, -4.79, 17.37], [-6.64, -1.92, 19.32], [-4.98, -2.88, 19.32], [-8.3, -4.79, 19.32], [-8.3, -2.88, 19.32], [-6.68, -1.92, 21.2], [-8.33, -4.76, 21.38], [-6.59, 0.01, 21.98], [-8.3, -2.77, 22.37], [-6.55, -3.55, 23.33], [-9.89, -3.77, 23.53], [-7.03, -1.47, 25.45], [-9.91, -3.8, 25.41], [-14.57, -4.58, 7.41], [-13.68, -5.99, 6.71], [-11.67, -4.82, 9.27], [-13.24, -7.65, 9.19], [-10.01, -5.78, 10.23], [-13.26, -5.73, 10.39], [-11.64, -6.72, 11.39], [-14.94, -6.7, 11.32], [-13.29, -3.84, 13.31], [-9.96, -5.75, 13.31], [-14.95, -6.71, 13.31], [-13.29, -5.75, 13.31], [-13.29, -3.84, 15.27], [-14.95, -6.71, 15.27], [-9.96, -5.75, 16.32], [-13.29, -5.75, 16.32], [-11.63, -4.79, 17.37], [-13.29, -7.67, 17.37], [-11.63, -4.79, 19.32], [-9.96, -5.75, 19.32], [-13.29, -7.67, 19.32], [-13.29, -5.75, 19.32], [-11.66, -4.81, 21.48], [-14.88, -4.78, 21.34], [-9.98, -5.75, 22.44], [-13.35, -5.81, 22.52], [-13.44, -3.94, 23.7], [-15.15, -6.88, 23.36], [-10.1, -5.82, 25.5], [-0.9, 0.57, 24.74], [-2.74, 0.32, 38.09], [-14.44, -6.44, 37.79], [-12.34, -5.23, 36.89], [-1.94, 2.69, 36.99], [-4.07, 1.47, 36.27], [-14.64, -4.64, 35.82], [-15.76, -7.2, 35.04], [-11.38, -4.67, 34.55], [-13.52, -5.91, 33.77], [-3.13, 2.01, 33.81], [-15.95, -5.39, 33.07], [-12.86, -3.62, 32.62], [-2.59, 0.42, 31.83], [-14.46, -6.44, 31.34], [-12.32, -5.21, 30.6], [-1.93, 2.7, 30.6], [-4.06, 1.48, 29.9], [-14.62, -4.62, 29.39], [-15.72, -7.19, 28.56], [-11.41, -4.68, 28.09], [-13.51, -5.88, 27.38], [-3.15, 2.0, 27.43], [-15.85, -5.36, 26.49], [-11.73, -6.77, 25.67], [-10.22, -4.0, 38.09], [-6.97, -2.13, 37.79], [-4.86, -0.91, 36.89], [-9.42, -1.62, 36.99], [-11.55, -2.85, 36.27], [-7.17, -0.33, 35.82], [-8.29, -2.89, 35.04], [-3.91, -0.36, 34.55], [-6.04, -1.59, 33.77], [-10.61, -2.3, 33.81], [-8.48, -1.08, 33.07], [-5.39, 0.69, 32.62], [-10.07, -3.9, 31.83], [-6.98, -2.13, 31.38], [-4.83, -0.89, 30.62], [-9.43, -1.62, 30.67], [-11.56, -2.85, 29.83], [-7.15, -0.31, 29.5], [-8.37, -2.91, 28.7], [-3.94, -0.38, 28.19], [-6.06, -1.59, 27.54], [-10.57, -2.28, 27.44], [-8.45, -1.09, 26.83], [-5.36, 0.73, 26.35]], "relaxed_positions_A": [[-4.61, 1.17, 7.41], [-3.72, -0.23, 6.71], [-1.7, 0.94, 9.27], [-3.28, -1.89, 9.19], [-0.04, -0.02, 10.23], [-3.29, 0.02, 10.39], [-1.67, -0.96, 11.39], [-4.97, -0.95, 11.32], [-3.32, 1.92, 13.31], [0.0, 0.0, 13.31], [-4.98, -0.96, 13.31], [-3.32, 0.0, 13.31], [-3.32, 1.92, 15.27], [-4.98, -0.96, 15.27], [0.0, 0.0, 16.32], [-3.32, 0.0, 16.32], [-1.66, 0.96, 17.37], [-3.32, -1.92, 17.37], [-1.66, 0.96, 19.32], [0.0, 0.0, 19.32], [-3.32, -1.92, 19.32], [-3.32, 0.0, 19.32], [-1.74, 0.91, 21.23], [-4.86, 1.01, 21.33], [-1.66, 2.84, 22.06], [-3.33, 0.02, 22.54], [-1.55, -0.74, 23.49], [-5.07, -1.1, 23.31], [-2.27, 0.59, 26.01], [-5.57, -2.49, 24.69], [-9.59, -1.71, 7.41], [-8.7, -3.11, 6.71], [-6.69, -1.94, 9.27], [-8.26, -4.77, 9.19], [-5.02, -2.9, 10.23], [-8.27, -2.86, 10.39], [-6.65, -3.84, 11.39], [-9.95, -3.83, 11.32], [-8.3, -0.96, 13.31], [-4.98, -2.88, 13.31], [-9.96, -3.84, 13.31], [-8.3, -2.88, 13.31], [-8.3, -0.96, 15.27], [-9.96, -3.84, 15.27], [-4.98, -2.88, 16.32], [-8.3, -2.88, 16.32], [-6.64, -1.92, 17.37], [-8.3, -4.79, 17.37], [-6.64, -1.92, 19.32], [-4.98, -2.88, 19.32], [-8.3, -4.79, 19.32], [-8.3, -2.88, 19.32], [-6.68, -1.93, 21.19], [-8.33, -4.77, 21.37], [-6.58, 0.01, 21.99], [-8.3, -2.77, 22.39], [-6.53, -3.57, 23.33], [-9.89, -3.77, 23.55], [-7.04, -1.55, 25.47], [-9.9, -3.81, 25.43], [-14.57, -4.58, 7.41], [-13.68, -5.99, 6.71], [-11.67, -4.82, 9.27], [-13.24, -7.65, 9.19], [-10.01, -5.78, 10.23], [-13.26, -5.73, 10.39], [-11.64, -6.72, 11.39], [-14.94, -6.7, 11.32], [-13.29, -3.84, 13.31], [-9.96, -5.75, 13.31], [-14.95, -6.71, 13.31], [-13.29, -5.75, 13.31], [-13.29, -3.84, 15.27], [-14.95, -6.71, 15.27], [-9.96, -5.75, 16.32], [-13.29, -5.75, 16.32], [-11.63, -4.79, 17.37], [-13.29, -7.67, 17.37], [-11.63, -4.79, 19.32], [-9.96, -5.75, 19.32], [-13.29, -7.67, 19.32], [-13.29, -5.75, 19.32], [-11.65, -4.81, 21.45], [-14.87, -4.77, 21.32], [-9.98, -5.75, 22.46], [-13.34, -5.8, 22.53], [-13.41, -3.92, 23.69], [-15.13, -6.86, 23.32], [-10.1, -5.84, 25.53], [-0.86, 0.63, 24.78], [-2.77, 0.29, 38.13], [-14.47, -6.47, 37.82], [-12.37, -5.25, 36.93], [-1.97, 2.67, 37.03], [-4.1, 1.44, 36.31], [-14.67, -4.66, 35.86], [-15.79, -7.23, 35.08], [-11.41, -4.7, 34.59], [-13.54, -5.93, 33.81], [-3.16, 1.99, 33.85], [-15.98, -5.41, 33.1], [-12.89, -3.64, 32.65], [-2.62, 0.39, 31.86], [-14.5, -6.48, 31.36], [-12.36, -5.24, 30.64], [-1.97, 2.67, 30.62], [-4.1, 1.44, 29.92], [-14.64, -4.64, 29.4], [-15.7, -7.19, 28.57], [-11.44, -4.7, 28.1], [-13.51, -5.9, 27.4], [-3.17, 1.98, 27.44], [-15.83, -5.4, 26.49], [-11.75, -6.79, 25.68], [-10.24, -4.02, 38.13], [-6.99, -2.15, 37.82], [-4.89, -0.94, 36.93], [-9.44, -1.64, 37.03], [-11.57, -2.87, 36.31], [-7.2, -0.35, 35.86], [-8.32, -2.91, 35.08], [-3.94, -0.38, 34.59], [-6.07, -1.62, 33.81], [-10.63, -2.33, 33.85], [-8.51, -1.1, 33.1], [-5.42, 0.67, 32.65], [-10.09, -3.92, 31.86], [-7.03, -2.16, 31.4], [-4.87, -0.93, 30.66], [-9.47, -1.65, 30.68], [-11.62, -2.89, 29.88], [-7.2, -0.35, 29.53], [-8.39, -2.93, 28.69], [-3.96, -0.4, 28.2], [-6.13, -1.61, 27.58], [-10.64, -2.32, 27.47], [-8.5, -1.15, 26.81], [-5.41, 0.7, 26.39]], "largest_force_eV_per_A": 0.029}, "notes_on_the_results": {"warnings": ["InGaO₃'s bare levels, and so the dipole, are those of its partly filled plane, and may be far from a real surface's. So may the line-up, where the crystals hardly bond.", "The Fermi level has reached r²SCAN's own conduction band, whose carriers hold it back, so the barriers are less sure. The edges are read just behind the relaxed atoms.", "A negative barrier's size isn't reliable, since the edges were corrected after the charge had settled, and the k-mesh misses the band's extremum. It means that there is little or no barrier, and that the other is about the gap.", "The joined cell has rearranged, moving an atom of O in InGaO₃ by 2.5 Å, and another search could end elsewhere.", "The crystals have begun to react or mix, and the values include that. These atoms have lost at least half of their shortest bonds to their own crystal, and are bonded to the other: 1 O of InGaO₃ (from Ga to Mo)."]}, "run_times": ["structure search with the learned potential PET-MAD and D3 (138 atoms): 341 s on 16 vCPUs (AMD EPYC).", "r²SCAN+rVV10 potentials and edges of a bulk crystal in our DFT code (10 atoms): 6 s on 16 vCPUs (AMD EPYC).", "HSE06 band edges of a bulk crystal in our DFT code (10 atoms): 8 s on 16 vCPUs (AMD EPYC).", "r²SCAN+rVV10 relaxation of a slab in our DFT code, 3 runs (48 to 138 atoms): 98 to 1,121 s each on 16 vCPUs (Intel Xeon).", "r²SCAN+rVV10 single point of a slab in our DFT code, 3 runs (48 to 138 atoms): 53 to 460 s each on 16 vCPUs (Intel Xeon)."]}